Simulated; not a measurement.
{"formula": "MgMn4P2", "space_group": "Cmmm", "property": "magnetocrystalline anisotropy and orbital moments", "method": {"name": "r²SCAN with spin–orbit coupling, in the projected form, by second variation, summed by tetrahedra", "program": "dft", "known_error": "On 20 ferromagnetic metals in our tests, given their measured structures and orders, it had the measured easy direction for 16 and the anisotropy constant within a factor of two for 10, but another order can reverse its sign. r²SCAN has no unique form for spins that can tilt. On 60 random magnets with small cells, in the DFT code but with smearing, older PAW data and coarser k-meshes, the spin–orbit part in its multicollinear form, which we trust less, differed from the projected form's by a median of 21%, and had the other sign for 6. In the projected form, second variation came within 10% of self-consistent runs for 56 of the 58 of those that had both."}, "notes": ["The anisotropy is for 0 K, and includes the dipolar energy. We haven't tested the orbital moments against measurements.", "The remaining notes are on the crystal's structure and ground state.", "r²SCAN can give a metal moments that are too large, or that the real one lacks, and can choose the wrong order.", "r²SCAN's large moments on Mn made several metals' volumes over 5% too large in our tests."], "values": {"anisotropy_constant_MJ_per_m3": 0.015, "anisotropy_energy_meV_per_magnetic_atom": 0.0024, "easy_axis": "a", "hard_axis": "c", "direction_is_clear_of_the_k_point_error": false, "orbital_moments_μB": {"spins along a": {"Mn1": 0.007, "Mn2": 0.01}, "spins along b": {"Mn1": 0.018, "Mn2": 0.017}}}, "structure": {"cell": {"a": 4.024, "b": 12.859, "c": 4.029}, "sites": [["Mg", "2a", 0, 0, 0], ["Mn", "4i", 0, 0.3162, 0], ["Mn", "4j", 0, 0.1829, 0.5], ["P", "4j", 0, 0.4128, 0.5]], "relaxed_in": "r²SCAN", "starting_structure": "a guess, made by putting other elements into a known structure and scaling its cell"}, "ground_state": {"method": "r²SCAN", "program": "dft", "energy_above_hull_meV_per_atom": 175, "magnetic_order": "antiferromagnetic"}, "notes_on_the_results": {"notes": ["In the calculated order, spins are opposed in all of the Mn1–Mn1 pairs at 2.64 Å and in all of the Mn1–Mn2 pairs at 2.64 Å. An element's sites are numbered as they come in the structure. The real crystal's pattern can be another.", "Spin–orbit coupling is added to the collinear state by second variation. In r²SCAN the spin moments within atomic spheres are Mn1 ±3.34, Mn2 ±3.23, P ±0.03 μB.", "The easiest direction comes out as a. Spins along b cost 0.0024 meV per magnetic atom more, and along c, the hardest, 0.0072. The barrier between the first two is K = 0.015 MJ/m³, to within about 0.050 from the k-points and how they are summed. K is too near its error, so which direction is easier isn't settled.", "In meV per magnetic atom, the energy along b less that along a is made of −0.121 from spin–orbit coupling in second variation with smearing, −0.001 from removing the smearing and +0.124 from the dipolar fields between the atoms (without a sample's shape). Half the change in each element's spin–orbit energy is Mg +0.000, Mn −0.122, P +0.002. That splits what two elements cause together equally between them, and would add up to the first part if second order were exact.", "Orbital moments are means over a site's atoms, projected on orthogonalised (Löwdin) atomic orbitals, in second variation, and positive where parallel to the atom's spin.", "The dipolar part is summed over the spin density of the run without spin–orbit coupling. It leaves out each atom's field on itself, taking an atom to be all the points that lie nearest to it. With touching spheres as the atoms, it would be +0.116 meV per magnetic atom, in place of +0.124.", "In its projected form, r²SCAN sees the spin density only along the direction that is being tested, so a tilt of the spins away from that direction has no exchange field.", "The finest k-mesh has 13,122 points. The directions' energies are summed on it by tetrahedra, which have no smearing but converge more slowly with the k-mesh. The density, the spin and orbital moments and the elements' shares have a Gaussian smearing of 0.1 eV. The PAW data and the cutoff, of 528 eV, are the defaults of the DFT code."]}, "run_times": {"this_property": ["r²SCAN single point (7 atoms, 486 k-points, spin-polarised): 31 s on 4 vCPUs (Intel Xeon).", "NumPy and SciPy, dipolar sum over the spin density: 2 s on 4 vCPUs (Intel Xeon).", "r²SCAN single point with force-theorem magnetic anisotropy, continued from the converged state, 2 runs (7 atoms, 486 k-points, spin-polarised): 4.3 min (3,888-point k-mesh for the non-self-consistent bands) and 12 min (13,122-point k-mesh for the non-self-consistent bands) on 4 vCPUs (Intel Xeon).", "Together these used 69 vCPU-minutes."]}}